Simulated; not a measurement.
{"material": "Fm-3m SrS(100) on R-3m LiRhO₂(10-14)", "family": "junctions of semiconductors and insulators", "design": {"substrate": "LiRhO2", "film": "SrS", "fit": 1}, "method": "One abrupt interface between two stoichiometric slabs in vacuum, at 0 K, with the film strained to the substrate. Indices are on the axes of each space group's standard setting. Each crystal was relaxed beforehand in r²SCAN+rVV10 in VASP. The learned potential PET-MAD ranked its faces and endings, and with D3 chose the arrangement, and but for magnetic metals and some other magnets set the film's thinning and inner displacements and each slab's far face, which DFT holds as they are. r²SCAN+rVV10 in our DFT code (PAW, 480 eV, dipole correction) relaxed up to 6 Å on each side of the interface, and the same atoms of each slab alone, for up to three pairs of endings. The values are those of the pair with the highest work of separation less the cost of its two cuts, which is the potential's less what the bare slabs gain in DFT. Band edges are those of the unstrained bulk crystals in HSE06, plus any spin–orbit shift from r²SCAN in VASP, lined up by the atoms' potentials in each slab's middle, and followed to the interface along any field there.", "check_against_measurements": {"summary": "The valence offsets were compared with published measurements on 103 pairs, whatever face was measured, and the conduction offsets on 40, many of them derived from measured gaps. They were 0.91 and 0.93 eV off (root mean square). Half of the valence offsets were within 0.38 eV, but 19 missed by over 1 eV, and the worst by 3.9 eV. Sorted afterwards, those with a face that is said to be made neutral by a partly filled plane, or with a warning of a field, did no better than predicting no change, and those with a gap of over 6 eV were about 1.2 eV off. The work and the dipole are unchecked. About a fifth of the library was added after this comparison: most of its magnets, ordered alloys and semimetals, every crystal of over 24 atoms, and those with Pr, Nd or a noble gas.", "properties": {"valence offset": {"bar": "missed, with a mean error in a change of 0.92 eV, against a bar of 0.35 and 1.76 for predicting no change", "least_change_taken_as_resolved": "0.95 eV"}, "conduction offset": {"bar": "missed, with a mean error in a change of 0.70 eV, against a bar of 0.35 and 1.42 for predicting no change", "least_change_taken_as_resolved": "0.95 eV"}}}, "known_limit": "Our DFT code often warns that a k-mesh, which is shifted off Γ, lacks the crystal's symmetry. For 107 bulk crystals with that warning, the HSE06 gaps were within 0.1 eV of VASP's. Its effect on the slabs is untested.", "warnings": ["Nothing tests how far the two crystals would react in time, or whether this interface could be grown. Other faces, endings or oxygen contents can give very different values."], "substrate": {"formula": "LiRhO2", "space_group": "R-3m", "lattice_lengths_A": [3.034, 3.034, 13.973], "face": "(10-14)", "cells_in_the_ending": 1, "outer_planes_before_relaxing": "LiRhO₂, LiRhO₂ at 2.1 Å", "on_the_relaxed_bare_face": "each element's outermost atom lies at a depth of 0.0 Å for Rh, 0.0 Å for O and 0.1 Å for Li", "hse06_gap_eV": 3.38, "r2scan_rvv10_gap_without_spin_orbit_coupling_eV": 1.85, "spin_orbit_coupling_included": true, "bare_ionisation_energy_eV": 5.53, "bare_electron_affinity_eV": 2.15}, "film": {"formula": "SrS", "space_group": "Fm-3m", "lattice_lengths_A": [6.025, 6.025, 6.025], "face": "(100)", "cells_in_the_ending": 1, "outer_planes_before_relaxing": "SrS, SrS at 3.0 Å", "on_the_relaxed_bare_face": "each element's outermost atom lies at a depth of 0.0 Å for S and 0.0 Å for Sr", "note": "The lattice lengths are the unstrained crystal's, and the bare levels the strained film's.", "hse06_gap_eV": 3.42, "r2scan_rvv10_gap_without_spin_orbit_coupling_eV": 2.86, "spin_orbit_coupling_included": true, "bare_ionisation_energy_eV": 5.06, "bare_electron_affinity_eV": 1.64}, "fit": "2 cells of SrS(100) on 2 of LiRhO₂(10-14), with [010] along [20-2-1], in 35.4 Å² and 96 atoms; the film is strained by +0.7% and −3.3% in the plane and +0.7% along its normal", "values": {"valence_offset_eV": -0.28, "conduction_offset_eV": -0.24, "work_of_separation_J_per_m2": 1.11, "shortest_distance_across_A": 2.52, "interface_dipole_eV": -0.75, "alignment": "staggered (type II), with the lower conduction edge in SrS and the higher valence edge in LiRhO₂"}, "standard_errors": {}, "definitions": {"valence_offset_eV": "The film's valence edge less the substrate's.", "conduction_offset_eV": "The film's conduction edge less the substrate's.", "work_of_separation_J_per_m2": "The energy to part the interface into two relaxed slabs, with the film still strained.", "shortest_distance_across_A": "The shortest distance between an atom of the substrate and one of the film.", "interface_dipole_eV": "How far joining raises the film's levels against the substrate's, from where a common vacuum level puts them."}, "search": ["the learned potential PET-MAD, with D3's dispersion, relaxed 32 placings, and has a work of separation of 1.16 J/m² for this one", "LiRhO₂ ends, before relaxing and in one cell of its face, in LiRhO₂, LiRhO₂ at 2.1 Å", "SrS ends, before relaxing and in one cell of its face, in SrS, SrS at 3.0 Å"], "other_endings": [], "bonding": "shortest distance across 2.52 Å (S–Rh, the film's atom first); contacts within 1.17 times their covalent radii and 0.7 Å of both atoms' shortest: S–Rh 5.7 per nm² at 2.52–2.54 Å, Sr–O 11.3 per nm² at 2.79–2.81 Å, Sr–Rh 5.7 per nm² at 2.90 Å, Sr–Li 5.7 per nm² at 2.91–3.04 Å", "structure": {"cell_A": [[0.0, 5.828, 0.0], [-6.069, 0.0, 0.0], [0.0, 0.0, 48.0]], "symbols": "O Li Rh O O Li Rh O O Li Rh O O Li Rh O O Li Rh O O Li Rh O O Li Rh O O Li Rh O O Li Rh O O Li Rh O O Li Rh O O Li Rh O O Li Rh O O Li Rh O O Li Rh O O Li Rh O O Li Rh O O Li Rh O Sr S Sr S Sr S Sr S Sr S Sr S Sr S Sr S Sr S Sr S Sr S Sr S", "substrate_atoms": 72, "positions_from_the_learned_potential_A": [[-1.52, 0.59, 6.92], [-0.0, 4.98, 6.92], [-0.0, 1.93, 6.87], [-1.52, 3.36, 6.94], [-0.0, 2.12, 8.85], [-1.53, 0.56, 8.92], [-1.52, 3.5, 8.98], [-6.07, 4.88, 9.04], [-1.52, 3.7, 11.06], [-0.01, 2.2, 11.14], [-6.07, 5.09, 11.08], [-1.52, 0.66, 11.11], [-0.0, 5.28, 13.12], [-1.52, 3.76, 13.17], [-1.52, 0.84, 13.17], [-0.0, 2.24, 13.22], [-1.52, 1.03, 15.22], [-0.0, 5.34, 15.27], [-0.0, 2.42, 15.27], [-1.52, 3.82, 15.32], [-0.0, 2.61, 17.32], [-1.52, 1.09, 17.37], [-1.52, 4.0, 17.37], [0.0, 5.4, 17.41], [-1.51, 4.19, 19.42], [-0.02, 2.65, 19.43], [-6.07, 5.59, 19.45], [-1.51, 1.16, 19.5], [-6.06, 5.79, 21.47], [-1.48, 4.18, 21.57], [-1.53, 1.34, 21.57], [-6.06, 2.73, 21.68], [-1.63, 1.45, 23.62], [-3.07, 5.58, 23.38], [-3.03, 3.04, 23.75], [-1.38, 4.23, 23.63], [-4.56, 0.59, 6.92], [-3.04, 4.98, 6.92], [-3.04, 1.93, 6.87], [-4.56, 3.36, 6.94], [-3.03, 2.12, 8.85], [-4.56, 0.56, 8.92], [-4.55, 3.5, 8.98], [-3.03, 4.88, 9.04], [-4.55, 3.7, 11.06], [-3.05, 2.2, 11.14], [-3.03, 5.09, 11.08], [-4.55, 0.66, 11.11], [-3.03, 5.28, 13.12], [-4.55, 3.76, 13.17], [-4.55, 0.84, 13.17], [-3.03, 2.24, 13.22], [-4.55, 1.03, 15.22], [-3.03, 5.34, 15.27], [-3.03, 2.42, 15.27], [-4.55, 3.82, 15.32], [-3.03, 2.61, 17.32], [-4.55, 1.09, 17.37], [-4.55, 4.0, 17.37], [-3.03, 5.4, 17.41], [-4.55, 4.19, 19.42], [-3.05, 2.66, 19.43], [-3.03, 5.59, 19.46], [-4.55, 1.16, 19.5], [-3.03, 5.77, 21.49], [-4.63, 4.18, 21.58], [-4.53, 1.34, 21.57], [-3.03, 2.72, 21.7], [-4.43, 1.45, 23.62], [-0.01, 5.61, 23.31], [-6.06, 2.67, 23.76], [-4.68, 4.23, 23.63], [-3.03, 4.33, 41.08], [-3.03, 1.42, 41.13], [-6.06, 4.33, 38.13], [-3.03, 4.33, 38.11], [-3.03, 4.33, 35.09], [-6.07, 4.33, 35.09], [-6.07, 4.33, 32.06], [-3.03, 4.33, 32.06], [-3.03, 4.27, 29.04], [-6.07, 4.39, 29.05], [-6.07, 4.5, 26.02], [-3.03, 4.09, 26.06], [-6.06, 1.42, 41.08], [-6.06, 4.33, 41.13], [-3.03, 1.42, 38.13], [-6.06, 1.42, 38.11], [-6.07, 1.41, 35.09], [-3.03, 1.41, 35.09], [-3.03, 1.41, 32.06], [-6.07, 1.41, 32.06], [-6.07, 1.47, 29.04], [-3.03, 1.36, 29.05], [-3.03, 1.24, 26.04], [-6.06, 1.66, 26.07]], "relaxed_positions_A": [[-1.52, 0.59, 6.92], [-0.0, 4.98, 6.92], [-0.0, 1.93, 6.87], [-1.52, 3.36, 6.94], [-0.0, 2.12, 8.85], [-1.53, 0.56, 8.92], [-1.52, 3.5, 8.98], [-6.07, 4.88, 9.04], [-1.52, 3.7, 11.06], [-0.01, 2.2, 11.14], [-6.07, 5.09, 11.08], [-1.52, 0.66, 11.11], [0.0, 5.28, 13.12], [-1.52, 3.76, 13.17], [-1.52, 0.84, 13.17], [0.0, 2.24, 13.22], [-1.52, 1.03, 15.22], [0.0, 5.34, 15.27], [0.0, 2.42, 15.27], [-1.52, 3.82, 15.32], [0.0, 2.61, 17.32], [-1.52, 1.09, 17.37], [-1.52, 4.0, 17.37], [0.0, 5.4, 17.41], [-1.52, 4.19, 19.42], [-0.0, 2.64, 19.44], [-6.07, 5.59, 19.46], [-1.51, 1.16, 19.52], [-6.07, 5.78, 21.48], [-1.47, 4.16, 21.58], [-1.53, 1.33, 21.6], [-6.07, 2.72, 21.7], [-1.63, 1.43, 23.64], [-3.06, 5.57, 23.42], [-3.03, 3.03, 23.77], [-1.38, 4.21, 23.63], [-4.56, 0.59, 6.92], [-3.04, 4.98, 6.92], [-3.04, 1.93, 6.87], [-4.56, 3.36, 6.94], [-3.03, 2.12, 8.85], [-4.56, 0.56, 8.92], [-4.55, 3.5, 8.98], [-3.03, 4.88, 9.04], [-4.55, 3.7, 11.06], [-3.05, 2.2, 11.14], [-3.03, 5.09, 11.08], [-4.55, 0.66, 11.11], [-3.03, 5.28, 13.12], [-4.55, 3.76, 13.17], [-4.55, 0.84, 13.17], [-3.03, 2.24, 13.22], [-4.55, 1.03, 15.22], [-3.03, 5.34, 15.27], [-3.03, 2.42, 15.27], [-4.55, 3.82, 15.32], [-3.03, 2.61, 17.32], [-4.55, 1.09, 17.37], [-4.55, 4.0, 17.37], [-3.03, 5.4, 17.41], [-4.55, 4.19, 19.42], [-3.04, 2.65, 19.44], [-3.03, 5.59, 19.47], [-4.56, 1.16, 19.52], [-3.03, 5.76, 21.5], [-4.61, 4.16, 21.58], [-4.54, 1.33, 21.6], [-3.03, 2.69, 21.72], [-4.43, 1.43, 23.64], [-0.01, 5.61, 23.34], [-6.07, 2.68, 23.78], [-4.68, 4.21, 23.63], [-3.03, 4.34, 41.11], [-3.03, 1.43, 41.15], [-6.06, 4.34, 38.15], [-3.03, 4.34, 38.14], [-3.03, 4.34, 35.12], [-6.07, 4.34, 35.12], [-6.07, 4.34, 32.09], [-3.03, 4.34, 32.09], [-3.03, 4.28, 29.07], [-6.07, 4.4, 29.07], [-6.06, 4.51, 26.04], [-3.03, 4.1, 26.08], [-6.06, 1.43, 41.11], [-6.06, 4.34, 41.15], [-3.02, 1.43, 38.15], [-6.06, 1.43, 38.14], [-6.07, 1.42, 35.12], [-3.03, 1.42, 35.12], [-3.03, 1.42, 32.09], [-6.07, 1.42, 32.09], [-6.06, 1.48, 29.08], [-3.03, 1.36, 29.07], [-3.03, 1.25, 26.06], [-6.06, 1.67, 26.1]], "largest_force_eV_per_A": 0.037}, "run_times": ["structure search with the learned potential PET-MAD and D3 (96 atoms): 127 s on 16 vCPUs (Intel Xeon).", "r²SCAN+rVV10 potentials and edges of a bulk crystal in our DFT code, 2 runs (2 to 4 atoms): 4 to 7 s each on 16 vCPUs (AMD EPYC).", "HSE06 band edges of a bulk crystal in our DFT code, 2 runs (2 to 4 atoms): 4 to 5 s each on 16 vCPUs (AMD EPYC).", "r²SCAN+rVV10 relaxation of a slab in our DFT code, 3 runs (24 to 96 atoms): 22 to 168 s each on 16 vCPUs (AMD EPYC).", "r²SCAN+rVV10 single point of a slab in our DFT code, 3 runs (24 to 96 atoms): 15 to 62 s each on 16 vCPUs (AMD EPYC)."]}